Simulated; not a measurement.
{"material": "F-43m BAs(110) on P-4m2 Ga₂AsP(100) [zincblende (110)]", "family": "junctions of semiconductors and insulators", "design": {"substrate": "Ga2AsP", "film": "BAs", "fit": 1}, "method": "One abrupt interface between two stoichiometric slabs in vacuum, at 0 K, with the film strained to the substrate. Indices are on the axes of each space group's standard setting. Each crystal was relaxed beforehand in r²SCAN+rVV10 in VASP. The learned potential PET-MAD ranked its faces and endings, and with D3 chose the arrangement, and but for magnetic metals and some other magnets set the film's thinning and inner displacements and each slab's far face, which DFT holds as they are. r²SCAN+rVV10 in our DFT code (PAW, 480 eV, dipole correction) relaxed up to 6 Å on each side of the interface, and the same atoms of each slab alone, for up to three pairs of endings. The values are those of the pair with the highest work of separation less the cost of its two cuts, which is the potential's less what the bare slabs gain in DFT. Band edges are those of the unstrained bulk crystals in HSE06, plus any spin–orbit shift from r²SCAN in VASP, lined up by the atoms' potentials in each slab's middle, and followed to the interface along any field there.", "check_against_measurements": {"summary": "The valence offsets were compared with published measurements on 103 pairs, whatever face was measured, and the conduction offsets on 40, many of them derived from measured gaps. They were 0.91 and 0.93 eV off (root mean square). Half of the valence offsets were within 0.38 eV, but 19 missed by over 1 eV, and the worst by 3.9 eV. Sorted afterwards, those with a face that is said to be made neutral by a partly filled plane, or with a warning of a field, did no better than predicting no change, and those with a gap of over 6 eV were about 1.2 eV off. The work and the dipole are unchecked. About a fifth of the library was added after this comparison: most of its magnets, ordered alloys and semimetals, every crystal of over 24 atoms, and those with Pr, Nd or a noble gas.", "properties": {"valence offset": {"bar": "missed, with a mean error in a change of 0.92 eV, against a bar of 0.35 and 1.76 for predicting no change", "least_change_taken_as_resolved": "0.95 eV"}, "conduction offset": {"bar": "missed, with a mean error in a change of 0.70 eV, against a bar of 0.35 and 1.42 for predicting no change", "least_change_taken_as_resolved": "0.95 eV"}}}, "known_limit": "Our DFT code often warns that a k-mesh, which is shifted off Γ, lacks the crystal's symmetry. For 107 bulk crystals with that warning, the HSE06 gaps were within 0.1 eV of VASP's. Its effect on the slabs is untested.", "warnings": ["Under this face, Ga₂AsP's ordered cell has planes with unlike shares of As and P, where a random alloy's are alike. So its bare levels and the values belong to this ordering and ending, and needn't be the alloy's.", "Ga₂AsP is a small ordered cell, which stands for a crystal whose mixed atoms are usually disordered. Its gap and band edges may differ from a random one's by a few tenths of an eV.", "Nothing tests how far the two crystals would react in time, or whether this interface could be grown. Other faces, endings or oxygen contents can give very different values."], "substrate": {"formula": "Ga2AsP", "space_group": "P-4m2", "lattice_lengths_A": [3.912, 3.912, 5.561], "face": "(100)", "cells_in_the_ending": 1, "outer_planes_before_relaxing": "GaP, GaAs at 2.0 Å", "on_the_relaxed_bare_face": "each element's outermost atom lies at a depth of 0.0 Å for P, 0.5 Å for Ga and 2.1 Å for As", "hse06_gap_eV": 1.76, "r2scan_rvv10_gap_without_spin_orbit_coupling_eV": 1.45, "spin_orbit_coupling_included": true, "bare_ionisation_energy_eV": 5.4, "bare_electron_affinity_eV": 3.64}, "film": {"formula": "BAs", "space_group": "F-43m", "lattice_lengths_A": [4.78, 4.78, 4.78], "face": "(110)", "cells_in_the_ending": 1, "outer_planes_before_relaxing": "BAs, BAs at 1.7 Å", "on_the_relaxed_bare_face": "each element's outermost atom lies at a depth of 0.0 Å for As and 0.5 Å for B", "note": "The lattice lengths are the unstrained crystal's, and the bare levels the strained film's.", "hse06_gap_eV": 1.75, "r2scan_rvv10_gap_without_spin_orbit_coupling_eV": 1.34, "spin_orbit_coupling_included": true, "bare_ionisation_energy_eV": 5.48, "bare_electron_affinity_eV": 3.73}, "fit": "4 cells of BAs(110) on 3 of Ga₂AsP(100), with [1-10] along [011], in 65.3 Å² and 184 atoms; the film is strained by +0.8% and +0.2% in the plane and +0.0% along its normal", "values": {"valence_offset_eV": 0.12, "conduction_offset_eV": 0.12, "work_of_separation_J_per_m2": 1.22, "shortest_distance_across_A": 2.03, "interface_dipole_eV": 0.21, "alignment": "between types I and II, as the two conduction edges are nearly level"}, "standard_errors": {"work_of_separation_J_per_m2": 0.01, "valence_offset_eV": 0.17, "conduction_offset_eV": 0.17, "interface_dipole_eV": 0.18, "shortest_distance_across_A": 0.01}, "definitions": {"valence_offset_eV": "The film's valence edge less the substrate's.", "conduction_offset_eV": "The film's conduction edge less the substrate's.", "work_of_separation_J_per_m2": "The energy to part the interface into two relaxed slabs, with the film still strained.", "shortest_distance_across_A": "The shortest distance between an atom of the substrate and one of the film.", "interface_dipole_eV": "How far joining raises the film's levels against the substrate's, from where a common vacuum level puts them.", "standard_errors": "Rough allowances for tied endings, a field in a slab, charge in r²SCAN's bands or a semimetal's gap on the k-mesh. They aren't statistical, and leave out the method's own error."}, "search": ["the learned potential PET-MAD, with D3's dispersion, relaxed 32 placings of 2 pairs of endings, and has a work of separation of 1.28 J/m² for this one", "Ga₂AsP ends, before relaxing and in one cell of its face, in GaP, GaAs at 2.0 Å", "BAs ends, before relaxing and in one cell of its face, in BAs, BAs at 1.7 Å", "Ga₂AsP's indices are on its ordered cell's axes, and its (100) is the (110) face of its parent zincblende"], "other_endings": ["in the same DFT with Ga₂AsP ending in GaAs, GaP at 2.0 Å, which ranks 0.02 J/m² behind: valence offset +0.47 eV, conduction offset +0.46 eV, dipole +0.57 eV and work of separation 1.20 J/m², with a bare ionisation energy of 5.38 eV for Ga₂AsP and B–Ga nearest across (its joined cell's furthest atom, of Ga, moved 0.74 Å)", "another pair of endings ties with the first, in this ranking or in the potential's alone, so its values could have come first"], "bonding": "shortest distance across 2.03 Å (B–P, the film's atom first); contacts within 1.17 times their covalent radii and 0.7 Å of both atoms' shortest: B–P 3.1 per nm² at 2.03 Å, B–Ga 1.5 per nm² at 2.13 Å, As–P 1.5 per nm² at 2.33 Å, As–Ga 4.6 per nm² at 2.43–2.82 Å", "structure": {"cell_A": [[3.912, 5.561, 0.0], [-7.824, 5.561, 0.0], [0.0, 0.0, 60.48]], "symbols": "Ga As Ga P Ga As Ga P Ga As Ga P Ga As Ga P Ga As Ga P Ga As Ga P Ga As Ga P Ga As Ga P Ga As Ga P Ga As Ga P Ga As Ga P Ga As Ga P Ga As Ga P Ga As Ga P Ga As Ga P Ga As Ga P Ga As Ga P Ga As Ga P B As B As B As B As B As B As B As B As B As B As B As B As B As B As B As B As B As B As B As B As B As B As B As B As B As B As B As B As B As B As B As B As B As B As B As B As B As B As B As B As B As B As B As B As B As B As B As B As B As B As B As B As B As B As B As B As", "substrate_atoms": 72, "positions_from_the_learned_potential_A": [[-5.87, 4.55, 8.1], [-3.91, 5.73, 7.37], [-3.91, 7.0, 9.49], [-1.95, 8.34, 9.64], [-1.95, 9.71, 11.59], [-3.91, 5.6, 11.53], [-3.91, 7.0, 13.52], [-1.96, 8.34, 13.52], [-1.96, 9.68, 15.47], [-3.91, 5.56, 15.47], [-3.91, 7.0, 17.43], [-1.96, 8.34, 17.43], [-1.96, 9.68, 19.38], [-3.91, 5.56, 19.38], [-3.91, 7.0, 21.34], [-1.96, 8.34, 21.34], [-1.96, 9.68, 23.3], [-3.91, 5.56, 23.3], [-3.91, 7.02, 25.25], [-1.94, 8.36, 25.25], [-5.76, 4.12, 27.23], [-3.94, 5.72, 27.28], [-4.0, 7.25, 29.25], [-1.66, 8.3, 29.14], [1.96, 4.55, 8.1], [0.0, 0.17, 7.37], [0.01, 1.43, 9.49], [-5.86, 8.34, 9.64], [1.96, 4.15, 11.59], [0.0, 0.04, 11.53], [0.0, 1.44, 13.52], [-5.87, 8.34, 13.52], [1.96, 4.12, 15.47], [0.0, 0.0, 15.47], [0.0, 1.44, 17.43], [-5.87, 8.34, 17.43], [1.96, 4.12, 19.38], [0.0, 0.0, 19.38], [0.0, 1.44, 21.34], [-5.87, 8.34, 21.34], [1.96, 4.12, 23.3], [0.0, 0.0, 23.3], [-0.03, 1.38, 25.3], [1.92, 2.73, 25.24], [1.86, 4.0, 27.23], [-3.93, 10.9, 27.18], [-0.11, 1.03, 29.2], [1.6, 2.73, 29.23], [-1.96, 4.55, 8.1], [0.0, 5.73, 7.37], [0.01, 7.0, 9.49], [-1.95, 2.78, 9.64], [-1.95, 4.15, 11.59], [0.0, 5.6, 11.53], [0.0, 7.0, 13.52], [-1.96, 2.78, 13.52], [-1.96, 4.12, 15.47], [0.0, 5.56, 15.47], [0.0, 7.0, 17.43], [-1.96, 2.78, 17.43], [-1.96, 4.12, 19.38], [0.0, 5.56, 19.38], [0.0, 7.0, 21.34], [-1.96, 2.78, 21.34], [-1.96, 4.12, 23.3], [0.0, 5.56, 23.3], [0.01, 7.05, 25.19], [-1.95, 2.81, 25.27], [-1.99, 4.29, 27.15], [0.03, 5.55, 27.06], [0.15, 6.91, 28.99], [-1.88, 2.72, 28.86], [-4.47, 9.35, 52.59], [1.56, 2.98, 53.11], [-3.27, 6.42, 51.29], [-3.24, 8.49, 51.28], [-4.25, 9.2, 49.58], [1.62, 2.94, 49.59], [0.64, 3.64, 47.91], [-3.27, 8.5, 47.91], [-4.25, 9.2, 46.22], [1.62, 2.94, 46.22], [0.64, 3.64, 44.53], [-3.27, 8.5, 44.53], [-4.25, 9.2, 42.84], [1.62, 2.94, 42.84], [-3.27, 6.42, 41.15], [-3.27, 8.5, 41.15], [-4.25, 9.2, 39.46], [1.62, 2.94, 39.46], [0.64, 3.64, 37.77], [-3.27, 8.5, 37.77], [-4.25, 9.2, 36.08], [1.62, 2.94, 36.08], [0.61, 3.64, 34.39], [-3.25, 8.5, 34.44], [-4.34, 9.27, 32.9], [1.6, 2.94, 32.73], [0.81, 3.62, 30.89], [-3.41, 8.54, 31.32], [-0.56, 6.57, 52.59], [-2.35, 5.76, 53.11], [0.64, 3.64, 51.29], [0.67, 5.71, 51.28], [-0.34, 6.42, 49.58], [-2.29, 5.72, 49.59], [-3.27, 6.42, 47.91], [0.64, 5.72, 47.91], [-0.34, 6.42, 46.22], [-2.29, 5.72, 46.22], [-3.27, 6.42, 44.53], [0.64, 5.72, 44.53], [-0.34, 6.42, 42.84], [-2.29, 5.72, 42.84], [0.64, 3.64, 41.15], [0.64, 5.72, 41.15], [-0.34, 6.42, 39.46], [-2.29, 5.72, 39.46], [-3.27, 6.42, 37.77], [0.64, 5.72, 37.77], [-0.34, 6.42, 36.08], [-2.29, 5.72, 36.08], [-3.24, 6.41, 34.39], [0.64, 5.72, 34.39], [-0.27, 6.39, 32.65], [-2.23, 5.7, 32.67], [-3.51, 6.51, 31.37], [0.82, 5.7, 30.98], [-6.43, 6.57, 52.59], [3.52, 5.76, 53.11], [-1.31, 9.2, 51.29], [-5.2, 5.71, 51.28], [-6.21, 6.42, 49.58], [3.58, 5.72, 49.59], [2.6, 6.42, 47.91], [-5.22, 5.72, 47.91], [-6.2, 6.42, 46.22], [3.58, 5.72, 46.22], [2.6, 6.42, 44.53], [-5.22, 5.72, 44.53], [-6.2, 6.42, 42.84], [3.58, 5.72, 42.84], [-1.31, 9.2, 41.15], [-5.22, 5.72, 41.15], [-6.2, 6.42, 39.46], [3.58, 5.72, 39.46], [2.6, 6.42, 37.77], [-5.22, 5.72, 37.77], [-6.2, 6.42, 36.08], [3.58, 5.72, 36.08], [2.58, 6.44, 34.42], [-5.19, 5.71, 34.4], [-6.21, 6.42, 32.76], [3.59, 5.75, 32.78], [-1.15, 0.86, 31.07], [-5.3, 5.66, 31.04], [-2.51, 3.79, 52.59], [-0.39, 8.54, 53.11], [2.6, 6.42, 51.29], [-1.29, 2.93, 51.28], [-2.29, 3.64, 49.58], [-0.34, 8.51, 49.59], [-1.31, 9.2, 47.91], [-1.31, 2.94, 47.91], [-2.29, 3.64, 46.22], [-0.33, 8.5, 46.22], [-1.31, 9.2, 44.53], [-1.31, 2.94, 44.53], [-2.29, 3.64, 42.84], [-0.33, 8.5, 42.84], [2.6, 6.42, 41.15], [-1.31, 2.94, 41.15], [-2.29, 3.64, 39.46], [-0.33, 8.5, 39.46], [-1.31, 9.2, 37.77], [-1.31, 2.94, 37.77], [-2.29, 3.64, 36.08], [-0.33, 8.5, 36.08], [-1.29, 9.18, 34.35], [-1.34, 2.95, 34.38], [-2.31, 3.65, 32.65], [-0.33, 8.47, 32.58], [-1.5, 9.13, 30.95], [-1.19, 2.93, 31.06]], "relaxed_positions_A": [[-5.87, 4.55, 8.1], [-3.91, 5.73, 7.37], [-3.91, 7.0, 9.49], [-1.95, 8.34, 9.64], [-1.95, 9.71, 11.59], [-3.91, 5.6, 11.53], [-3.91, 7.0, 13.52], [-1.96, 8.34, 13.52], [-1.96, 9.68, 15.47], [-3.91, 5.56, 15.47], [-3.91, 7.0, 17.43], [-1.96, 8.34, 17.43], [-1.96, 9.68, 19.38], [-3.91, 5.56, 19.38], [-3.91, 7.0, 21.34], [-1.96, 8.34, 21.34], [-1.96, 9.68, 23.3], [-3.91, 5.56, 23.3], [-3.91, 7.02, 25.25], [-1.94, 8.36, 25.25], [-5.74, 4.12, 27.22], [-3.94, 5.74, 27.31], [-4.05, 7.41, 29.18], [-1.64, 8.3, 29.14], [1.96, 4.55, 8.1], [0.0, 0.17, 7.37], [0.01, 1.43, 9.49], [-5.86, 8.34, 9.64], [1.96, 4.15, 11.59], [0.0, 0.04, 11.53], [0.0, 1.44, 13.52], [-5.87, 8.34, 13.52], [1.96, 4.12, 15.47], [0.0, 0.0, 15.47], [0.0, 1.44, 17.43], [-5.87, 8.34, 17.43], [1.96, 4.12, 19.38], [0.0, 0.0, 19.38], [0.0, 1.44, 21.34], [-5.87, 8.34, 21.34], [1.96, 4.12, 23.3], [0.0, 0.0, 23.3], [-0.03, 1.38, 25.3], [1.92, 2.72, 25.24], [1.83, 4.01, 27.21], [-3.94, 10.9, 27.18], [-0.12, 1.02, 29.21], [1.54, 2.76, 29.22], [-1.96, 4.55, 8.1], [0.0, 5.73, 7.37], [0.01, 7.0, 9.49], [-1.95, 2.78, 9.64], [-1.95, 4.15, 11.59], [0.0, 5.6, 11.53], [0.0, 7.0, 13.52], [-1.96, 2.78, 13.52], [-1.96, 4.12, 15.47], [0.0, 5.56, 15.47], [0.0, 7.0, 17.43], [-1.96, 2.78, 17.43], [-1.96, 4.12, 19.38], [0.0, 5.56, 19.38], [0.0, 7.0, 21.34], [-1.96, 2.78, 21.34], [-1.96, 4.12, 23.3], [0.0, 5.56, 23.3], [0.01, 7.06, 25.19], [-1.96, 2.81, 25.27], [-2.0, 4.29, 27.17], [0.02, 5.57, 27.06], [0.17, 6.91, 29.01], [-1.88, 2.73, 28.9], [-4.42, 9.33, 52.63], [1.61, 2.96, 53.15], [-3.22, 6.4, 51.34], [-3.19, 8.47, 51.33], [-4.2, 9.18, 49.62], [1.67, 2.92, 49.64], [0.69, 3.62, 47.95], [-3.22, 8.48, 47.95], [-4.2, 9.18, 46.26], [1.67, 2.92, 46.26], [0.69, 3.62, 44.57], [-3.22, 8.48, 44.57], [-4.2, 9.18, 42.88], [1.67, 2.92, 42.88], [-3.22, 6.4, 41.19], [-3.22, 8.48, 41.19], [-4.2, 9.18, 39.5], [1.67, 2.92, 39.5], [0.69, 3.62, 37.81], [-3.22, 8.48, 37.81], [-4.2, 9.18, 36.12], [1.67, 2.92, 36.12], [0.65, 3.62, 34.43], [-3.21, 8.48, 34.48], [-4.3, 9.24, 32.94], [1.64, 2.92, 32.75], [0.83, 3.61, 30.92], [-3.4, 8.52, 31.32], [-0.51, 6.55, 52.63], [-2.3, 5.74, 53.15], [0.69, 3.62, 51.34], [0.72, 5.69, 51.33], [-0.29, 6.4, 49.62], [-2.24, 5.7, 49.64], [-3.22, 6.4, 47.95], [0.69, 5.7, 47.95], [-0.29, 6.4, 46.26], [-2.24, 5.7, 46.26], [-3.22, 6.4, 44.57], [0.69, 5.7, 44.57], [-0.29, 6.4, 42.88], [-2.24, 5.7, 42.88], [0.69, 3.62, 41.19], [0.69, 5.7, 41.19], [-0.29, 6.4, 39.5], [-2.24, 5.7, 39.5], [-3.22, 6.4, 37.81], [0.69, 5.7, 37.81], [-0.29, 6.4, 36.12], [-2.24, 5.7, 36.12], [-3.21, 6.4, 34.44], [0.7, 5.7, 34.43], [-0.21, 6.37, 32.7], [-2.16, 5.66, 32.73], [-3.49, 6.5, 31.54], [0.85, 5.69, 31.01], [-6.38, 6.55, 52.63], [3.57, 5.74, 53.15], [-1.26, 9.18, 51.34], [-5.15, 5.69, 51.33], [-6.16, 6.4, 49.62], [3.63, 5.7, 49.64], [2.65, 6.4, 47.95], [-5.17, 5.7, 47.95], [-6.15, 6.4, 46.26], [3.63, 5.7, 46.26], [2.65, 6.4, 44.57], [-5.17, 5.7, 44.57], [-6.15, 6.4, 42.88], [3.63, 5.7, 42.88], [-1.26, 9.18, 41.19], [-5.17, 5.7, 41.19], [-6.15, 6.4, 39.5], [3.63, 5.7, 39.5], [2.65, 6.4, 37.81], [-5.17, 5.7, 37.81], [-6.15, 6.4, 36.12], [3.63, 5.7, 36.12], [2.64, 6.41, 34.46], [-5.16, 5.69, 34.42], [-6.15, 6.41, 32.78], [3.64, 5.72, 32.8], [-1.11, 0.84, 31.09], [-5.24, 5.65, 31.02], [-2.46, 3.77, 52.63], [-0.34, 8.52, 53.15], [2.65, 6.4, 51.34], [-1.24, 2.9, 51.33], [-2.24, 3.62, 49.62], [-0.29, 8.49, 49.64], [-1.26, 9.18, 47.95], [-1.26, 2.92, 47.95], [-2.24, 3.62, 46.26], [-0.28, 8.48, 46.26], [-1.26, 9.18, 44.57], [-1.26, 2.92, 44.57], [-2.24, 3.62, 42.88], [-0.28, 8.48, 42.88], [2.65, 6.4, 41.19], [-1.26, 2.92, 41.19], [-2.24, 3.62, 39.5], [-0.28, 8.48, 39.5], [-1.26, 9.18, 37.81], [-1.26, 2.92, 37.81], [-2.24, 3.62, 36.12], [-0.28, 8.48, 36.12], [-1.25, 9.16, 34.38], [-1.29, 2.92, 34.43], [-2.26, 3.62, 32.71], [-0.29, 8.44, 32.62], [-1.45, 9.11, 30.99], [-1.16, 2.91, 31.1]], "largest_force_eV_per_A": 0.06}, "run_times": ["structure search with the learned potential PET-MAD and D3 (184 atoms): 356 s on 16 vCPUs (Intel Xeon).", "r²SCAN+rVV10 potentials and edges of a bulk crystal in our DFT code, 2 runs (2 to 4 atoms): 4 to 7 s each on 16 vCPUs (AMD EPYC, Intel Xeon).", "HSE06 band edges of a bulk crystal in our DFT code, 2 runs (2 to 4 atoms): 6 to 8 s each on 16 vCPUs (AMD EPYC, Intel Xeon).", "r²SCAN+rVV10 relaxation of a slab in our DFT code, 5 runs (72 to 184 atoms): 62 to 1,216 s each on 16 vCPUs (AMD EPYC).", "r²SCAN+rVV10 single point of a slab in our DFT code, 5 runs (72 to 184 atoms): 24 to 234 s each on 16 vCPUs (AMD EPYC, Intel Xeon)."]}